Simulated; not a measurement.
{"material": "Cmcm Pd₃S(110) on Fd-3m MgAl₂O₄(110)", "family": "metals on semiconductors and insulators", "design": {"substrate": "MgAl2O4", "film": "Pd3S", "fit": 1}, "method": "One abrupt interface between two stoichiometric slabs in vacuum, at 0 K, with the film strained to the substrate. Indices are on the axes of each space group's standard setting. Each crystal was relaxed beforehand in r²SCAN+rVV10 in VASP. The learned potential PET-MAD ranked its faces and endings, and with D3 chose the arrangement, and but for magnetic metals and some other magnets set the film's thinning and inner displacements and each slab's far face, which DFT holds as they are. r²SCAN+rVV10 in our DFT code (PAW, 480 eV, dipole correction) relaxed up to 6 Å on each side of the interface, and the same atoms of each slab alone, for up to three pairs of endings. The values are those of the pair with the highest work of separation less the cost of its two cuts, which is the potential's less what the bare slabs gain in DFT. Band edges are those of the unstrained bulk crystals in HSE06, plus any spin–orbit shift from r²SCAN in VASP, lined up by the atoms' potentials in each slab's middle, and followed to the interface along any field there.", "check_against_measurements": {"summary": "The barriers were compared with published measurements on 249 pairs, whatever face was measured and with a pair's two barriers related by its measured gap, and were 0.45 eV off for electrons and 0.53 for holes (root mean square), with the largest misses on wide gaps. Their differences between two substrates under one metal beat predicting none, though for electrons only narrowly without the gaps of over 5 eV, but those between two metals on one substrate didn't: they were 0.44 eV off against 0.38, though 70% of those measured at 0.2 eV or more had the right sign. The works were compared with those of 62 pairs, mostly from liquid drops on ceramics or glass and then raised by 28% (the median by which the solid metals' calculated surface energies exceed their liquids' measured surface tensions), and were 0.76 J/m² too high on average, most of all on nitrides, SiC and diamond, and their differences were worse than predicting none (1.04 against 0.54 J/m²). The dipole is unchecked. Where two metals' barriers were calculated to differ by 0.65 eV or more, the measured difference was typically a third of that, so a ranking of metals is the calculation's, and may not hold in real contacts. The 25 electron barriers that were calculated at 0.6 eV or less, with 1.5 eV or more for holes, were 0.5 eV too low on average. About a fifth of the library was added after this comparison: most of its magnets, ordered alloys and semimetals, every crystal of over 24 atoms, and those with Pr, Nd or a noble gas. Eleven electron barriers with those metals, seven of them Cr's, were then 0.77 eV off, or 0.43 without Cr on BN, which was 2.2 eV too low. Three more were stopped unfinished.", "properties": {"electron barrier": {"bar": "missed, with an error in a change of substrate of 0.63 eV, against a bar of 0.40 and 1.31 for predicting no change", "least_change_taken_as_resolved": "0.65 eV"}, "hole barrier": {"bar": "missed, with an error in a change of substrate of 0.80 eV, against a bar of 0.40 and 1.71 for predicting no change", "least_change_taken_as_resolved": "0.8 eV"}}, "failed": {"a barrier's change between two metals on one substrate": "an error of 0.44 eV, against a bar of 0.40 and 0.38 for predicting no change", "work of separation": "an error in a change of 1.04 J/m², against a bar of 0.45 and 0.54 for predicting no change"}}, "known_limit": "Against measurements of liquid metals on crystals with a gap, this method's works of separation did worse than predicting no change. They are those of ideal, clean faces, and can be many times the measured ones, above all on diamond, SiC and nitrides. Our DFT code often warns that a k-mesh, which is shifted off Γ, lacks the crystal's symmetry. For 107 bulk crystals with that warning, the HSE06 gaps were within 0.1 eV of VASP's. Its effect on the slabs is untested.", "warnings": ["Nothing tests how far the two crystals would react in time, or whether this interface could be grown. Other faces, endings or oxygen contents can give very different values."], "caution": "Some of these results are doubtful; see the notes after them.", "substrate": {"formula": "MgAl2O4", "space_group": "Fd-3m", "lattice_lengths_A": [8.062, 8.062, 8.062], "face": "(110)", "cells_in_the_ending": 1, "outer_planes_before_relaxing": "AlO, O at 0.3 Å, Mg₂Al₂O₄ at 1.6 Å, Al₂O₂ at 2.9 Å (the cut goes through a plane of Al₂O₂, and leaves it partly filled, with AlO)", "on_the_relaxed_bare_face": "each element's outermost atom lies at a depth of 0.0 Å for O, 0.3 Å for Al and 1.2 Å for Mg", "hse06_gap_eV": 7.27, "r2scan_rvv10_gap_without_spin_orbit_coupling_eV": 6.22, "spin_orbit_coupling_included": false, "bare_ionisation_energy_eV": 8.0, "bare_electron_affinity_eV": 0.73}, "film": {"formula": "Pd3S", "space_group": "Cmcm", "lattice_lengths_A": [7.367, 5.358, 6.299], "face": "(110)", "cells_in_the_ending": 1, "outer_planes_before_relaxing": "Pd, Pd at 0.3 Å, S at 1.0 Å, Pd at 1.7 Å", "on_the_relaxed_bare_face": "each element's outermost atom lies at a depth of 0.0 Å for S and 0.4 Å for Pd", "note": "The lattice lengths are the unstrained crystal's, and the bare levels the strained film's.", "bare_work_function_eV": 5.07}, "fit": "3 cells of Pd₃S(110) on 2 of MgAl₂O₄(110), with [1-1-2] along [001], in 91.9 Å² and 268 atoms; the film is strained by +4.5% and +2.2% in the plane and −2.7% along its normal", "values": {"electron_barrier_eV": 3.66, "hole_barrier_eV": 3.61, "work_of_separation_J_per_m2": 1.13, "shortest_distance_across_A": 2.08, "interface_dipole_eV": 0.67}, "standard_errors": {}, "definitions": {"electron_barrier_eV": "The substrate's conduction edge less the Fermi level.", "hole_barrier_eV": "The Fermi level less the substrate's valence edge.", "work_of_separation_J_per_m2": "The energy to part the interface into two relaxed slabs, with the film still strained.", "shortest_distance_across_A": "The shortest distance between an atom of the substrate and one of the film.", "interface_dipole_eV": "How far joining raises the film's levels against the substrate's, from where a common vacuum level puts them."}, "search": ["the learned potential PET-MAD, with D3's dispersion, relaxed 48 placings of 3 pairs of endings, and has a work of separation of 1.16 J/m² for this one", "MgAl₂O₄ ends, before relaxing and in one cell of its face, in AlO, O at 0.3 Å, Mg₂Al₂O₄ at 1.6 Å, Al₂O₂ at 2.9 Å (the cut goes through a plane of Al₂O₂, and leaves it partly filled, with AlO)", "Pd₃S ends, before relaxing and in one cell of its face, in Pd, Pd at 0.3 Å, S at 1.0 Å, Pd at 1.7 Å"], "other_endings": ["in the same DFT with Pd₃S ending in Pd, S at 0.6 Å, Pd at 1.3 Å, Pd₂ at 2.0 Å, which ranks 0.14 J/m² behind: electron barrier 3.64 eV, hole barrier 3.63 eV, dipole +0.44 eV and work of separation 0.87 J/m², with a bare work function of 4.81 eV for Pd₃S and Pd–O nearest across (its joined cell's furthest atom, of Pd, moved 2.07 Å; less sure, for a rearranged joined cell and the start of a reaction or of mixing)", "in the same DFT with Pd₃S ending in S, Pd at 0.7 Å, Pd₂ at 1.3 Å, Pd at 2.0 Å, which ranks 0.23 J/m² behind: electron barrier 4.33 eV, hole barrier 2.94 eV, dipole +0.38 eV and work of separation 0.96 J/m², with a bare work function of 5.44 eV for Pd₃S and Pd–O nearest across (its joined cell's furthest atom, of O, moved 1.11 Å)"], "bonding": "shortest distance across 2.08 Å (Pd–O, the film's atom first); contacts within 1.17 times their covalent radii and 0.7 Å of both atoms' shortest: Pd–O 5.4 per nm² at 2.08–2.23 Å, S–Al 1.1 per nm² at 2.33 Å, Pd–Al 4.4 per nm² at 2.54–3.00 Å, Pd–Mg 1.1 per nm² at 2.71 Å", "structure": {"cell_A": [[0.0, 8.062, 0.0], [-11.401, 0.0, 0.0], [0.0, 0.0, 46.08]], "symbols": "O Al O Mg Mg Al Al O O O O O O Al Al O O Mg Mg Al Al O O O O O O Al Al O O Mg Mg Al Al O O O O O O Al Al O O Mg Mg Al Al O O O O O O Al Al O O Mg Mg Al Al O O O O O O Al Al O O Mg Mg Al Al O O O O O O Al Al O O Mg Mg Al Al O O O O O Al O O Al O Mg Mg Al Al O O O O O O Al Al O O Mg Mg Al Al O O O O O O Al Al O O Mg Mg Al Al O O O O O O Al Al O O Mg Mg Al Al O O O O O O Al Al O O Mg Mg Al Al O O O O O O Al Al O O Mg Mg Al Al O O O O O O Al Al O O Mg Mg Al Al O O O O O Al O S Pd Pd Pd Pd S Pd Pd S Pd Pd Pd Pd S Pd Pd S Pd Pd Pd Pd S Pd Pd S Pd Pd Pd Pd S Pd Pd S Pd Pd Pd Pd S Pd Pd S Pd Pd Pd Pd S Pd Pd S Pd Pd Pd Pd S Pd Pd S Pd Pd Pd Pd S Pd Pd S Pd Pd Pd Pd S Pd Pd", "substrate_atoms": 196, "positions_from_the_learned_potential_A": [[-2.0, 4.55, 6.77], [-2.69, 3.0, 7.1], [-2.77, 1.2, 6.98], [-2.75, 5.98, 7.97], [-5.92, 4.13, 8.02], [-4.13, 0.89, 8.25], [-1.53, 0.88, 8.39], [-1.49, 2.74, 8.44], [-1.32, 7.2, 8.29], [-4.22, 2.97, 8.03], [-4.3, 7.17, 8.18], [-2.92, 1.15, 9.59], [-5.63, 0.91, 9.31], [-11.34, 6.99, 9.46], [-2.83, 3.04, 9.74], [-2.84, 4.9, 9.72], [-5.7, 5.12, 9.69], [-5.69, 1.99, 10.98], [-2.85, 7.97, 11.08], [-1.41, 5.06, 11.01], [-4.28, 5.05, 11.0], [-4.44, 6.92, 11.0], [-4.14, 3.14, 11.03], [-1.24, 6.94, 11.02], [-1.56, 3.13, 11.08], [-0.0, 5.15, 12.29], [-2.85, 4.93, 12.29], [-2.85, 3.02, 12.44], [-0.0, 7.05, 12.44], [-5.7, 0.9, 12.59], [-2.85, 1.12, 12.59], [-2.85, 6.05, 13.87], [-0.0, 4.03, 13.87], [-4.28, 1.01, 13.87], [-1.43, 1.01, 13.87], [-1.58, 2.91, 13.87], [-1.27, 7.16, 13.87], [-4.12, 2.91, 13.87], [-4.43, 7.16, 13.87], [-2.85, 1.12, 15.14], [-0.0, 0.9, 15.14], [-5.7, 7.05, 15.29], [-2.85, 3.02, 15.29], [-2.85, 4.93, 15.44], [-0.0, 5.15, 15.44], [-0.0, 2.02, 16.72], [-2.85, 0.0, 16.72], [-1.43, 5.04, 16.72], [-4.28, 5.04, 16.72], [-4.43, 6.95, 16.72], [-4.12, 3.13, 16.72], [-1.27, 6.95, 16.72], [-1.58, 3.13, 16.72], [-5.7, 5.15, 17.99], [-2.85, 4.93, 17.99], [-2.85, 3.02, 18.14], [-5.7, 7.05, 18.14], [-0.0, 0.9, 18.29], [-2.85, 1.12, 18.29], [-2.85, 6.05, 19.57], [-5.7, 4.03, 19.57], [-4.28, 1.01, 19.57], [-1.43, 1.01, 19.57], [-1.58, 2.91, 19.57], [-1.27, 7.16, 19.57], [-4.12, 2.91, 19.57], [-4.43, 7.16, 19.57], [-2.85, 1.12, 20.84], [-5.7, 0.9, 20.84], [-5.7, 7.05, 20.99], [-2.85, 3.02, 20.99], [-2.85, 4.93, 21.14], [-5.7, 5.15, 21.14], [-5.7, 2.04, 22.4], [-2.85, 8.01, 22.38], [-1.42, 5.05, 22.43], [-4.28, 5.05, 22.42], [-4.43, 6.92, 22.39], [-4.12, 3.15, 22.4], [-1.25, 6.94, 22.44], [-1.57, 3.14, 22.42], [-5.69, 5.11, 23.72], [-2.84, 4.93, 23.72], [-2.87, 3.07, 23.8], [-5.67, 6.99, 23.9], [-5.66, 0.91, 23.99], [-2.83, 1.18, 23.87], [-2.85, 6.05, 25.38], [-5.84, 4.09, 25.37], [-4.19, 0.93, 25.09], [-1.54, 0.94, 25.17], [-1.56, 2.83, 25.31], [-1.31, 7.22, 25.21], [-4.21, 2.87, 25.26], [-4.34, 7.21, 25.14], [-2.92, 1.08, 26.45], [-2.91, 2.95, 26.59], [-2.88, 4.72, 26.8], [-7.7, 4.55, 6.77], [-8.39, 3.0, 7.1], [-8.47, 1.2, 6.98], [-8.45, 5.98, 7.97], [-0.22, 4.13, 8.02], [-9.83, 0.89, 8.25], [-7.24, 0.88, 8.39], [-7.19, 2.74, 8.44], [-7.02, 7.2, 8.29], [-9.93, 2.97, 8.03], [-10.0, 7.17, 8.18], [-8.62, 1.15, 9.59], [-11.33, 0.91, 9.31], [-5.64, 6.99, 9.46], [-8.53, 3.04, 9.74], [-8.54, 4.9, 9.72], [-11.4, 5.12, 9.69], [-11.39, 1.99, 10.98], [-8.55, 7.97, 11.08], [-7.11, 5.06, 11.01], [-9.98, 5.05, 11.0], [-10.14, 6.92, 11.0], [-9.84, 3.14, 11.03], [-6.94, 6.94, 11.02], [-7.26, 3.13, 11.08], [-5.7, 5.15, 12.29], [-8.55, 4.93, 12.29], [-8.55, 3.02, 12.44], [-5.7, 7.05, 12.44], [0.0, 0.9, 12.59], [-8.55, 1.12, 12.59], [-8.55, 6.05, 13.87], [-5.7, 4.03, 13.87], [-9.98, 1.01, 13.87], [-7.13, 1.01, 13.87], [-7.28, 2.91, 13.87], [-6.97, 7.16, 13.87], [-9.82, 2.91, 13.87], [-10.13, 7.16, 13.87], [-8.55, 1.12, 15.14], [-5.7, 0.9, 15.14], [0.0, 7.05, 15.29], [-8.55, 3.02, 15.29], [-8.55, 4.93, 15.44], [-5.7, 5.15, 15.44], [-5.7, 2.02, 16.72], [-8.55, 0.0, 16.72], [-7.13, 5.04, 16.72], [-9.98, 5.04, 16.72], [-10.13, 6.95, 16.72], [-9.82, 3.13, 16.72], [-6.97, 6.95, 16.72], [-7.28, 3.13, 16.72], [0.0, 5.15, 17.99], [-8.55, 4.93, 17.99], [-8.55, 3.02, 18.14], [0.0, 7.05, 18.14], [-5.7, 0.9, 18.29], [-8.55, 1.12, 18.29], [-8.55, 6.05, 19.57], [0.0, 4.03, 19.57], [-9.98, 1.01, 19.57], [-7.13, 1.01, 19.57], [-7.28, 2.91, 19.57], [-6.97, 7.16, 19.57], [-9.82, 2.91, 19.57], [-10.13, 7.16, 19.57], [-8.55, 1.12, 20.84], [0.0, 0.9, 20.84], [0.0, 7.05, 20.99], [-8.55, 3.02, 20.99], [-8.55, 4.93, 21.14], [0.0, 5.15, 21.14], [-0.0, 2.0, 22.43], [-8.55, 7.97, 22.33], [-7.12, 5.05, 22.41], [-9.98, 5.04, 22.42], [-10.16, 6.93, 22.42], [-9.84, 3.15, 22.4], [-6.95, 6.93, 22.38], [-7.28, 3.14, 22.36], [-11.4, 5.12, 23.74], [-8.55, 4.92, 23.7], [-8.54, 3.05, 23.74], [-11.39, 7.0, 23.92], [-11.4, 0.97, 24.13], [-8.63, 1.15, 23.79], [-8.46, 6.03, 25.38], [-11.4, 4.0, 25.33], [-9.87, 0.95, 25.13], [-7.22, 0.89, 24.95], [-7.18, 2.71, 25.05], [-7.03, 7.22, 25.07], [-9.77, 2.92, 25.29], [-10.03, 7.19, 25.19], [-8.46, 1.09, 26.34], [-8.33, 2.98, 26.48], [-7.67, 4.66, 26.52], [-1.41, 7.13, 39.31], [-9.94, 5.15, 38.65], [-3.21, 7.85, 38.06], [-1.34, 5.2, 38.05], [-0.3, 7.92, 37.49], [-8.77, 5.95, 36.87], [-10.62, 4.64, 36.1], [-2.14, 6.61, 35.79], [-0.19, 7.98, 35.16], [-8.68, 6.02, 34.56], [-1.96, 0.69, 33.88], [-0.07, 6.06, 33.88], [-10.49, 0.71, 33.21], [-11.35, 4.12, 32.67], [-9.43, 5.54, 32.02], [-0.92, 7.48, 31.64], [-10.22, 0.48, 30.94], [-11.07, 3.99, 30.42], [-0.41, 1.41, 29.6], [-10.47, 6.64, 29.64], [-1.87, 7.15, 28.94], [-10.16, 4.71, 28.33], [-8.83, 8.04, 28.11], [-11.35, 7.53, 27.12], [-5.21, 4.44, 39.31], [-2.34, 2.46, 38.65], [-7.01, 5.16, 38.06], [-5.14, 2.51, 38.05], [-4.1, 5.23, 37.49], [-1.17, 3.27, 36.87], [-3.02, 1.95, 36.1], [-5.94, 3.93, 35.79], [-3.99, 5.3, 35.16], [-1.08, 3.33, 34.56], [-5.76, 6.06, 33.88], [-3.87, 3.38, 33.88], [-2.89, 6.09, 33.21], [-3.73, 1.48, 32.66], [-1.69, 2.71, 31.96], [-4.76, 4.73, 31.68], [-2.94, 6.58, 30.98], [-3.16, 0.91, 30.46], [-5.16, 6.96, 30.27], [-2.38, 4.56, 30.09], [-4.57, 2.98, 29.5], [-2.26, 2.61, 28.86], [-0.89, 4.88, 27.72], [-4.11, 5.65, 28.26], [-9.01, 1.75, 39.31], [-6.14, 7.83, 38.65], [-10.81, 2.47, 38.06], [-8.94, 7.89, 38.05], [-7.9, 2.55, 37.49], [-4.97, 0.58, 36.87], [-6.82, 7.32, 36.1], [-9.74, 1.24, 35.79], [-7.79, 2.61, 35.16], [-4.88, 0.65, 34.56], [-9.57, 3.37, 33.88], [-7.67, 0.69, 33.88], [-6.69, 3.4, 33.21], [-7.57, 6.79, 32.71], [-5.82, 1.13, 31.78], [-8.6, 2.14, 31.41], [-6.53, 3.42, 30.86], [-7.88, 7.47, 30.56], [-8.19, 4.65, 29.85], [-6.88, 1.66, 29.12], [-9.48, 2.51, 28.65], [-6.49, 7.53, 28.52], [-4.53, 0.36, 27.9], [-6.34, 4.17, 28.06]], "relaxed_positions_A": [[-2.0, 4.55, 6.77], [-2.69, 3.0, 7.1], [-2.77, 1.2, 6.98], [-2.75, 5.98, 7.97], [-5.92, 4.13, 8.02], [-4.13, 0.89, 8.25], [-1.53, 0.88, 8.39], [-1.49, 2.74, 8.44], [-1.32, 7.2, 8.29], [-4.22, 2.97, 8.03], [-4.3, 7.17, 8.18], [-2.92, 1.15, 9.59], [-5.63, 0.91, 9.31], [-11.34, 6.99, 9.46], [-2.83, 3.04, 9.74], [-2.84, 4.9, 9.72], [-5.7, 5.12, 9.69], [-5.69, 1.99, 10.98], [-2.85, 7.97, 11.08], [-1.41, 5.06, 11.01], [-4.28, 5.05, 11.0], [-4.44, 6.92, 11.0], [-4.14, 3.14, 11.03], [-1.24, 6.94, 11.02], [-1.56, 3.13, 11.08], [0.0, 5.15, 12.29], [-2.85, 4.93, 12.29], [-2.85, 3.02, 12.44], [0.0, 7.05, 12.44], [-5.7, 0.9, 12.59], [-2.85, 1.12, 12.59], [-2.85, 6.05, 13.87], [0.0, 4.03, 13.87], [-4.28, 1.01, 13.87], [-1.43, 1.01, 13.87], [-1.58, 2.91, 13.87], [-1.27, 7.16, 13.87], [-4.12, 2.91, 13.87], [-4.43, 7.16, 13.87], [-2.85, 1.12, 15.14], [0.0, 0.9, 15.14], [-5.7, 7.05, 15.29], [-2.85, 3.02, 15.29], [-2.85, 4.93, 15.44], [0.0, 5.15, 15.44], [0.0, 2.02, 16.72], [-2.85, 0.0, 16.72], [-1.43, 5.04, 16.72], [-4.28, 5.04, 16.72], [-4.43, 6.95, 16.72], [-4.12, 3.13, 16.72], [-1.27, 6.95, 16.72], [-1.58, 3.13, 16.72], [-5.7, 5.15, 17.99], [-2.85, 4.93, 17.99], [-2.85, 3.02, 18.14], [-5.7, 7.05, 18.14], [0.0, 0.9, 18.29], [-2.85, 1.12, 18.29], [-2.85, 6.05, 19.57], [-5.7, 4.03, 19.57], [-4.28, 1.01, 19.57], [-1.43, 1.01, 19.57], [-1.58, 2.91, 19.57], [-1.27, 7.16, 19.57], [-4.12, 2.91, 19.57], [-4.43, 7.16, 19.57], [-2.85, 1.12, 20.84], [-5.7, 0.9, 20.84], [-5.7, 7.05, 20.99], [-2.85, 3.02, 20.99], [-2.85, 4.93, 21.14], [-5.7, 5.15, 21.14], [-5.7, 2.04, 22.41], [-2.85, 8.0, 22.37], [-1.41, 5.05, 22.43], [-4.28, 5.04, 22.42], [-4.43, 6.92, 22.39], [-4.12, 3.14, 22.4], [-1.24, 6.94, 22.44], [-1.56, 3.14, 22.41], [-5.69, 5.1, 23.72], [-2.83, 4.93, 23.7], [-2.85, 3.06, 23.78], [-5.67, 6.98, 23.9], [-5.66, 0.9, 23.99], [-2.83, 1.18, 23.85], [-2.82, 6.07, 25.33], [-5.84, 4.1, 25.42], [-4.18, 0.92, 25.07], [-1.52, 0.93, 25.15], [-1.54, 2.83, 25.26], [-1.29, 7.23, 25.23], [-4.2, 2.9, 25.26], [-4.32, 7.21, 25.11], [-2.91, 1.09, 26.41], [-2.87, 2.95, 26.52], [-2.77, 4.73, 26.72], [-7.7, 4.55, 6.77], [-8.39, 3.0, 7.1], [-8.47, 1.2, 6.98], [-8.45, 5.98, 7.97], [-0.22, 4.13, 8.02], [-9.83, 0.89, 8.25], [-7.24, 0.88, 8.39], [-7.19, 2.74, 8.44], [-7.02, 7.2, 8.29], [-9.93, 2.97, 8.03], [-10.0, 7.17, 8.18], [-8.62, 1.15, 9.59], [-11.33, 0.91, 9.31], [-5.64, 6.99, 9.46], [-8.53, 3.04, 9.74], [-8.54, 4.9, 9.72], [-11.4, 5.12, 9.69], [-11.39, 1.99, 10.98], [-8.55, 7.97, 11.08], [-7.11, 5.06, 11.01], [-9.98, 5.05, 11.0], [-10.14, 6.92, 11.0], [-9.84, 3.14, 11.03], [-6.94, 6.94, 11.02], [-7.26, 3.13, 11.08], [-5.7, 5.15, 12.29], [-8.55, 4.93, 12.29], [-8.55, 3.02, 12.44], [-5.7, 7.05, 12.44], [0.0, 0.9, 12.59], [-8.55, 1.12, 12.59], [-8.55, 6.05, 13.87], [-5.7, 4.03, 13.87], [-9.98, 1.01, 13.87], [-7.13, 1.01, 13.87], [-7.28, 2.91, 13.87], [-6.97, 7.16, 13.87], [-9.82, 2.91, 13.87], [-10.13, 7.16, 13.87], [-8.55, 1.12, 15.14], [-5.7, 0.9, 15.14], [0.0, 7.05, 15.29], [-8.55, 3.02, 15.29], [-8.55, 4.93, 15.44], [-5.7, 5.15, 15.44], [-5.7, 2.02, 16.72], [-8.55, 0.0, 16.72], [-7.13, 5.04, 16.72], [-9.98, 5.04, 16.72], [-10.13, 6.95, 16.72], [-9.82, 3.13, 16.72], [-6.97, 6.95, 16.72], [-7.28, 3.13, 16.72], [0.0, 5.15, 17.99], [-8.55, 4.93, 17.99], [-8.55, 3.02, 18.14], [0.0, 7.05, 18.14], [-5.7, 0.9, 18.29], [-8.55, 1.12, 18.29], [-8.55, 6.05, 19.57], [0.0, 4.03, 19.57], [-9.98, 1.01, 19.57], [-7.13, 1.01, 19.57], [-7.28, 2.91, 19.57], [-6.97, 7.16, 19.57], [-9.82, 2.91, 19.57], [-10.13, 7.16, 19.57], [-8.55, 1.12, 20.84], [0.0, 0.9, 20.84], [0.0, 7.05, 20.99], [-8.55, 3.02, 20.99], [-8.55, 4.93, 21.14], [0.0, 5.15, 21.14], [0.01, 2.0, 22.44], [-8.55, 7.98, 22.35], [-7.12, 5.05, 22.42], [-9.97, 5.04, 22.44], [-10.15, 6.93, 22.44], [-9.83, 3.14, 22.41], [-6.95, 6.93, 22.39], [-7.28, 3.14, 22.38], [-11.39, 5.11, 23.75], [-8.54, 4.92, 23.72], [-8.53, 3.03, 23.78], [-11.37, 7.0, 23.96], [-11.37, 0.96, 24.12], [-8.61, 1.14, 23.83], [-8.45, 6.0, 25.42], [-11.39, 4.01, 25.37], [-9.86, 0.93, 25.18], [-7.2, 0.87, 24.99], [-7.17, 2.71, 25.1], [-7.02, 7.2, 25.1], [-9.76, 2.93, 25.32], [-10.02, 7.18, 25.24], [-8.44, 1.09, 26.38], [-8.34, 2.96, 26.54], [-7.58, 4.6, 26.59], [-1.41, 7.09, 39.41], [-9.93, 5.11, 38.75], [-3.2, 7.81, 38.16], [-1.33, 5.17, 38.15], [-0.29, 7.89, 37.59], [-8.76, 5.92, 36.97], [-10.61, 4.6, 36.2], [-2.13, 6.58, 35.89], [-0.19, 7.95, 35.26], [-8.67, 5.99, 34.66], [-1.96, 0.65, 33.98], [-0.06, 6.03, 33.98], [-10.48, 0.68, 33.31], [-11.35, 4.08, 32.76], [-9.43, 5.46, 32.1], [-0.95, 7.46, 31.74], [-10.42, 0.55, 31.03], [-11.19, 4.03, 30.48], [-0.6, 1.49, 29.71], [-10.38, 6.7, 29.79], [-1.89, 7.23, 29.14], [-10.17, 4.76, 28.47], [-8.77, 7.98, 28.12], [-11.3, 7.7, 27.31], [-5.21, 4.41, 39.41], [-2.33, 2.43, 38.75], [-7.0, 5.13, 38.16], [-5.13, 2.48, 38.15], [-4.09, 5.2, 37.59], [-1.16, 3.23, 36.97], [-3.01, 1.92, 36.2], [-5.93, 3.89, 35.89], [-3.99, 5.26, 35.26], [-1.07, 3.3, 34.66], [-5.76, 6.03, 33.98], [-3.86, 3.34, 33.98], [-2.88, 6.05, 33.31], [-3.72, 1.43, 32.73], [-1.79, 2.72, 32.05], [-4.77, 4.73, 31.76], [-2.92, 6.38, 31.07], [-3.53, 1.38, 30.36], [-4.97, 6.99, 30.21], [-2.48, 4.43, 30.03], [-4.99, 3.48, 29.22], [-2.38, 2.56, 28.77], [-0.86, 4.98, 27.74], [-3.92, 5.74, 28.13], [-9.01, 1.72, 39.41], [-6.13, 7.8, 38.75], [-10.8, 2.44, 38.16], [-8.93, 7.85, 38.15], [-7.89, 2.51, 37.59], [-4.96, 0.55, 36.97], [-6.81, 7.29, 36.2], [-9.73, 1.21, 35.89], [-7.79, 2.58, 35.26], [-4.87, 0.61, 34.66], [-9.56, 3.34, 33.98], [-7.66, 0.66, 33.98], [-6.68, 3.37, 33.31], [-7.56, 6.75, 32.8], [-5.9, 1.1, 31.85], [-8.68, 2.04, 31.55], [-6.52, 3.35, 30.99], [-7.69, 7.23, 30.58], [-8.22, 4.39, 29.92], [-7.12, 1.81, 29.24], [-9.72, 2.45, 28.61], [-6.44, 7.79, 28.6], [-4.51, 0.5, 27.85], [-6.59, 5.6, 28.19]], "largest_force_eV_per_A": 0.059}, "notes_on_the_results": {"warnings": ["MgAl₂O₄'s bare levels, and so the dipole, are those of its partly filled plane, and may be far from a real surface's. So may the line-up, where the crystals hardly bond.", "The joined cell has rearranged, moving an atom of Pd in Pd₃S by 2.9 Å, and another search could end elsewhere.", "The crystals have begun to react or mix, and the values include that. These atoms have lost at least half of their shortest bonds to their own crystal, and are bonded to the other: 1 Pd of Pd₃S (from S to O).", "Alone, the slab of Pd₃S has rearranged, moving an atom of Pd by 2.9 Å, much as in the joined cell. Its bare levels are that slab's, and the work is measured against it."]}, "run_times": ["structure search with the learned potential PET-MAD and D3 (268 atoms): 1,285 s on 16 vCPUs (AMD EPYC).", "r²SCAN+rVV10 potentials and edges of a bulk crystal in our DFT code (14 atoms): 4 s on 16 vCPUs (AMD EPYC).", "HSE06 band edges of a bulk crystal in our DFT code (14 atoms): 11 s on 16 vCPUs (Intel Xeon).", "r²SCAN+rVV10 relaxation of a slab in our DFT code, 7 runs (72 to 268 atoms): 79 to 1,213 s each on 16 vCPUs (AMD EPYC, Intel Xeon).", "r²SCAN+rVV10 single point of a slab in our DFT code, 3 runs (268 atoms): 365 to 672 s each on 60 vCPUs (AMD EPYC).", "r²SCAN+rVV10 single point of a slab in our DFT code, 4 runs (72 to 196 atoms): 76 to 181 s each on 16 vCPUs (AMD EPYC, Intel Xeon)."]}